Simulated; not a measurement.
{"property": "how strain changes a point defect's energies", "host": "polar Hf0.5Zr0.5O2 with its cations ordered", "formula": "HfZrO4", "defect": "Y on a site of Zr paired with an interstitial H", "symbol": "Y_Zr–H_i", "method": "Plane-wave PAW DFT, in a supercell of 144 sites with one k-point away from Γ, Gaussian smearing of 0.01 eV and no symmetry, at 0 K and without vibrations, dispersion or spin–orbit coupling. Each charge starts from its own lowest site, structure and spin, which a search of many sites, rebonded shapes and random moves had found in r²SCAN and HSE06, without strain and with an older build. HSE06 relaxed the atoms to 0.005 eV/Å without strain, and to 0.01 at each strain of the series. DD-r²SCAN and r²SCAN each moved the atoms again, without strain. Each method has its own lattice and elastic constants, and its cutoff's middle is 510 eV in HSE06, 570 eV in DD-r²SCAN and 570 eV in r²SCAN. DD-r²SCAN is a dielectric-dependent global hybrid on r²SCAN, whose 20.5% of exact exchange is the inverse of r²SCAN's optical permittivity. Each relaxed cell was searched for lower electronic states. A strained one starts from the unstrained structure and magnetic order, so another form may come lower under strain. Dipoles come from the stress less the perfect supercell's, averaged over the defect's own symmetry. Charged formation energies have Kumagai and Oba's correction, with r²SCAN's static permittivity and its slope in the strain. Their dipoles take the band edge's own slope, in place of the program's estimated offset.", "known_error": "Against measurements, and as a share of their mean size, HSE06 missed the volumes of 12 dopants in Si, Ge, GaAs and diamond by 20% on average, the pressure shifts of 16 levels in Si, Ge, GaAs and InP by 19%, and the traceless dipoles of 6 defects in Si and diamond by 26%, with every clear sign right. Most of those levels' shifts are largely the band's own. No other host was checked, and so no oxide or nitride.", "definitions": "Strain and stress are positive in tension. The conventional cell's a lies along x and its b in the plane of x and y, and tensors are listed as xx, yy, zz, yz, xz and xy. The elastic dipole is minus the formation energy's slope in the strain, with the atoms' chemical potentials fixed. The relaxation volume is that energy's slope in the pressure, where 1 Å³ is 6.24 meV/GPa. It's the crystal's change of volume at a fixed number of sites. An atom's listed neighbours are only its nearest, and may leave out bonds that are over about a tenth longer. A charged defect's values depend on where its electrons go, and have the Fermi level tied to the valence band's top unless they name the conduction band. Where a strain splits either edge, dipoles and slopes take its mean, while the series takes the highest valence state and the lowest conduction one. Under biaxial strain the crystal is a film on the named plane with a free face, and under uniaxial stress a bar along the named direction with free sides, both by linear elasticity. The values hold only for the printed form and its copies under the host's symmetry. Any form on an unlike site or along an unlike bond wasn't strained, though it can lie close in energy and have slopes of the other sign.", "notes": ["By the search it can also take the charge +1, at which it wasn't strained."], "host_crystal": {"space_group": "Pc", "a_b_c_Å": {"HSE06": [5.256, 5.046, 5.072], "DD-r²SCAN": [5.242, 5.034, 5.059], "r²SCAN": [5.265, 5.051, 5.078]}, "β_in_HSE06_degrees": 90.2, "volume_per_atom_Å3": {"HSE06": 11.21, "DD-r²SCAN": 11.13, "r²SCAN": 11.25}, "bulk_modulus_GPa": {"HSE06": 215, "DD-r²SCAN": 227, "r²SCAN": 214}, "elastic_constants_in_HSE06_GPa": {"C11": 370, "C12": 141, "C13": 105, "C22": 415, "C23": 132, "C25": 3, "C33": 406, "C35": 3, "C44": 95, "C46": -2, "C55": 88, "C66": 130}, "band_gap_eV": {"HSE06": 5.63, "DD-r²SCAN": 6.36, "r²SCAN": 4.47}, "gap_under_pressure_meV_per_GPa": {"HSE06": 10.9, "DD-r²SCAN": 13.5, "r²SCAN": 13.0}, "dipole_to_add_per_unit_charge_for_the_conduction_band_in_HSE06_eV": [-0.3, 3.6, 4.3, 0.0, 0.6, 0.0]}, "states": [{"charge": 0, "net_spin_μB": 0, "structure_in_HSE06": {"point_group_within_0.1_Å": "1", "in_words": "One Y has 7 O at 2.15 to 2.40 Å and 1 H at 2.42 Å, and lies on a site of Zr, which in the perfect crystal has 7 neighbours at a mean 2.16 Å. One H lies between the sites, with 1 O at 0.97 Å.", "nearest_atoms_Å": ["Y -0.12 -0.22 -1.19", "H 0.12 0.22 1.17", "O -0.63 0.78 0.93", "O 1.27 -1.20 0.25", "O 0.77 1.62 -1.85", "O -1.97 0.84 -1.86", "O -1.28 -1.66 -2.43", "O 1.50 -1.26 -2.41", "O -1.43 -1.55 0.22"]}, "Bader_charges_and_volumes_in_HSE06": "Y +2.26 e and 11.4 Å³; H +0.57 e and 1.6 Å³; the perfect host's Hf +2.78 e and 9.7 Å³; the perfect host's O -1.38 e and 11.9 Å³; the perfect host's Zr +2.74 e and 9.8 Å³", "elastic_dipole_eV": {"HSE06": [8.6, 10.7, 11.4, 0.0, -0.8, 2.9], "DD-r²SCAN": [9.1, 11.0, 11.5, 0.1, -0.8, 2.9], "r²SCAN": [8.5, 10.4, 11.1, 0.1, -0.8, 2.8]}, "relaxation_volume_Å3": {"HSE06": 7.6, "DD-r²SCAN": 7.4, "r²SCAN": 7.5}, "slopes_of_the_formation_energy": {"meV_per_%_of_biaxial_strain": {"(0 0 1)": {"HSE06": -127, "DD-r²SCAN": -132, "r²SCAN": -122}}, "meV_per_%_of_strain_under_uniaxial_stress": {"[1 0 0]": {"HSE06": -37, "DD-r²SCAN": -38, "r²SCAN": -34}}}}, {"charge": -2, "net_spin_μB": 0, "structure_in_HSE06": {"point_group_within_0.1_Å": "1", "in_words": "One Y has 7 O at 2.22 to 2.44 Å and 1 H at 2.39 Å, and lies on a site of Zr, which in the perfect crystal has 7 neighbours at a mean 2.16 Å. One H lies between the sites, with 1 Hf at 2.02 Å, 1 Zr at 2.06 Å, 4 O at 2.18 to 2.33 Å and 1 Y at 2.39 Å. One O has 1 Hf at 2.06 Å, 1 H at 2.18 Å, 1 Zr at 2.20 Å, 1 Y at 2.22 Å, 1 Hf at 2.31 Å and 2 O at 2.41 to 2.42 Å, and lies 0.74 Å from a site of O, which in the perfect crystal has 3 neighbours at a mean 2.10 Å.", "nearest_atoms_Å": ["Y -0.53 -1.21 0.30", "O 0.67 0.08 -1.05", "H -0.11 1.10 0.72", "Hf -0.25 1.39 2.71", "Hf -0.22 1.36 -2.39", "Zr 1.89 1.33 0.29", "O 0.88 2.90 1.56", "O 0.88 -2.37 1.57", "O -2.37 -0.25 -0.56", "O 1.52 0.35 2.12", "O -1.18 -0.35 2.30", "O -1.88 2.40 1.51", "O -1.69 -2.72 -1.06", "Hf 2.26 -1.18 -2.17", "O -1.86 -2.72 1.56", "O 1.47 0.32 -3.31", "O 1.07 -2.48 -1.04", "O 2.97 -0.31 -0.37"]}, "Bader_charges_and_volumes_in_HSE06": "Y +2.26 e and 11.5 Å³; H -0.56 e and 5.8 Å³; O -1.39 e and 11.2 Å³", "elastic_dipole_eV": {"HSE06": [4.4, 14.4, 18.9, -4.9, 1.8, -0.3], "DD-r²SCAN": [4.9, 14.9, 20.0, -5.2, 1.8, -0.4], "r²SCAN": [4.4, 13.9, 19.2, -4.9, 1.7, -0.4]}, "relaxation_volume_Å3": {"HSE06": 9.0, "DD-r²SCAN": 9.3, "r²SCAN": 9.2}, "relaxation_volume_with_the_Fermi_level_at_the_conduction_band_Å3": {"HSE06": 5.5, "DD-r²SCAN": 4.9, "r²SCAN": 5.0}, "slopes_of_the_formation_energy": {"meV_per_%_of_biaxial_strain": {"(0 0 1)": {"HSE06": -77, "DD-r²SCAN": -78, "r²SCAN": -68}}, "meV_per_%_of_strain_under_uniaxial_stress": {"[1 0 0]": {"HSE06": 28, "DD-r²SCAN": 30, "r²SCAN": 30}}}}], "levels": [{"transition": "(0/-2)", "above_the_valence_band_eV": {"HSE06": 4.04, "DD-r²SCAN": 4.41, "r²SCAN": 3.21}, "growth_of_its_distance_from_the_valence_band_meV_per_GPa": {"HSE06": 4, "DD-r²SCAN": 6, "r²SCAN": 5}, "growth_of_its_distance_from_the_conduction_band_meV_per_GPa": {"HSE06": 6, "DD-r²SCAN": 8, "r²SCAN": 8}}], "agreement_of_the_methods": "Each of the defect's volumes and slopes has 3 methods. Of the 9 that aren't close to zero, they agree on every sign, and their range is a median 9% of the largest size. They agree on the order of the charges' volumes.", "series_in_HSE06": {"hydrostatic_pressure": {"volume_change_%": [-1.5, 0.0, 1.5], "pressure_GPa": [3.38, 0.0, -3.06], "band_gap_eV": [5.668, 5.627, 5.598], "charge_0": {"change_in_formation_energy_meV": [155, 0, -150], "mean_distance_from_Y_to_its_6_nearest_O_Å": [2.232, 2.244, 2.257], "mean_distance_from_H_to_its_1_nearest_O_Å": [0.968, 0.968, 0.968]}, "charge_-2": {"change_in_formation_energy_meV": [190, 0, -173], "mean_distance_from_Y_to_its_7_nearest_O_Å": [2.29, 2.302, 2.314], "mean_distance_from_H_to_its_1_nearest_Hf_Å": [2.006, 2.016, 2.028]}, "(0/-2)_above_the_valence_band_eV": [4.06, 4.031]}, "biaxial_strain_on_(0 0 1)": {"strain_%": [-2.0, -1.0, 0.0, 1.0, 2.0], "stress_GPa": [-10.21, -4.89, 0.0, 4.36, 8.01], "volume_change_per_unit_strain": 1.42, "band_gap_eV": [5.648, 5.638, 5.627, 5.625, 5.643], "rise_of_the_valence_top_beyond_its_mean_slope_meV": [0, -1, 0, -4, -19], "charge_0": {"change_in_formation_energy_meV": [264, 130, 0, -122, -232], "mean_distance_from_Y_to_its_6_nearest_O_Å": [2.217, 2.231, 2.244, 2.258, 2.272], "mean_distance_from_H_to_its_1_nearest_O_Å": [0.968, 0.968, 0.968, 0.968, 0.967]}, "charge_-2": {"change_in_formation_energy_meV": [129, 74, 0, -74, -136], "mean_distance_from_Y_to_its_7_nearest_O_Å": [2.284, 2.293, 2.302, 2.311, 2.321], "mean_distance_from_H_to_its_1_nearest_Hf_Å": [2.051, 2.033, 2.016, 2.003, 1.992]}}, "uniaxial_stress_along_[1 0 0]": {"strain_%": [-1.0, 0.0, 1.0], "stress_GPa": [-3.24, 0.0, 2.98], "volume_change_per_unit_strain": 0.55, "band_gap_eV": [5.607, 5.627, 5.648], "charge_0": {"change_in_formation_energy_meV": [39, 0, -34], "mean_distance_from_Y_to_its_6_nearest_O_Å": [2.239, 2.244, 2.249], "mean_distance_from_H_to_its_1_nearest_O_Å": [0.967, 0.968, 0.968]}, "charge_-2": {"change_in_formation_energy_meV": [-29, 0, 27], "mean_distance_from_Y_to_its_7_nearest_O_Å": [2.296, 2.302, 2.308], "mean_distance_from_H_to_its_1_nearest_Hf_Å": [2.02, 2.016, 2.012]}}}, "run_times": ["HSE06 relaxation and search for lower states of the perfect supercell, in the DFT code (144 atoms): 38 s on one H100.", "HSE06 relaxation and search for lower states, in the DFT code, 2 runs (145 atoms): 46 s each on one H100.", "HSE06 relaxations and searches for lower states under strain of the perfect supercell, in the DFT code, 2 runs (144 atoms): 71 to 140 s each on one H200.", "HSE06 relaxations and searches for lower states under strain of the perfect supercell, in the DFT code (144 atoms): 72 s on one H100.", "HSE06 relaxations and searches for lower states under strain, in the DFT code, 2 runs (145 atoms): 256 to 269 s each on one H100.", "DD-r²SCAN relaxation and search for lower states of the perfect supercell, in the DFT code (144 atoms): 51 s on one H100.", "DD-r²SCAN relaxation and search for lower states, in the DFT code, 2 runs (145 atoms): 49 to 52 s each on one H100.", "r²SCAN relaxation and search for lower states of the perfect supercell, in the DFT code (144 atoms): 185 s on 8 vCPUs (AMD EPYC).", "r²SCAN relaxation and search for lower states, in the DFT code, 2 runs (145 atoms): 334 to 352 s each on 8 vCPUs (AMD EPYC 9755)."]}